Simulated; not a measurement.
{"formula": "K4Sr2TiAs4", "space_group": "Cc", "property": "Bader charges", "method": {"name": "r²SCAN+rVV10, with Bader's analysis of the density", "program": "our DFT code", "known_error": "In our tests on over 100 crystals, our DFT code's and VASP's mean charges of an element differed by 0.01 e in the median, and by about 0.3 e at most, in perchlorates, where our DFT code's match a calculation with all the electrons."}, "notes": ["A Bader charge is not an oxidation state: in a salt it's usually smaller, and in an alloy it also counts how the atoms share the space.", "Our own script averages the atoms' charges, and gives any maximum of the density on a bond between two like atoms of a non-metal or metalloid to those atoms.", "The remaining notes are on the crystal's structure and ground state.", "The gap in r²SCAN+rVV10 is typically 20 to 30% too narrow, by our tests."], "structure": {"cell": {"a": 10.263, "b": 17.604, "c": 7.718, "beta": 93.61}, "sites": [["K", "4a", 0, 0.0699, 0], ["K", "4a", 0.0176, 0.2647, 0.8514], ["K", "4a", 0.0988, 0.4277, 0.5703], ["K", "4a", 0.3027, 0.3572, 0.0409], ["Sr", "4a", 0.103, 0.2332, 0.3435], ["Sr", "4a", 0.3079, 0.0262, 0.3572], ["Ti", "4a", 0.3054, 0.1649, 0.7442], ["As", "4a", 0.1129, 0.0964, 0.6098], ["As", "4a", 0.2942, 0.1574, 0.0667], ["As", "4a", 0.312, 0.2965, 0.6388], ["As", "4a", 0.5051, 0.0973, 0.6603]], "relaxed_in": "r²SCAN+rVV10", "starting_structure": "a guess, made by putting other elements into another crystal's structure, and relaxing or resizing it with learned potentials"}, "values": {"mean_charges_e": {"K": 0.73, "Sr": 1.41, "Ti": 1.46, "As": -1.81}, "mean_basin_volumes_Å3": {"K": 23.6, "Sr": 22.0, "Ti": 11.9, "As": 47.6}}, "ground_state": {"method": "r²SCAN+rVV10", "program": "our DFT code", "energy_above_hull_meV_per_atom": 0, "magnetic_order": "none"}, "notes_on_the_results": {"notes": ["The basins leave out 2% of the cell, where the density is under 0.001 electrons per bohr³."]}, "run_times": {"this_property": ["Our DFT code, r²SCAN+rVV10 single point with Bader charges (22 atoms, 72 k-points): 53 s on 16 vCPUs (Intel Xeon)."]}}